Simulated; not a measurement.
{"formula": "Zr6SiBi2", "space_group": "P-62m", "property": "plasma frequency and Fermi velocity", "method": {"name": "r²SCAN", "program": "The DFT code and BoltzTraP2 26.3.1", "known_error": "In our tests on 28 metals, its plasma frequencies missed the measured ones by 13% in the median and were mostly too high, most of all in the magnets Fe and FeSn, at 1.7 and 2.6 times the measured."}, "notes": ["BoltzTraP2 interpolated the bands from 108 irreducible k-points. The sums over the Fermi surface are at 300 K, without spin–orbit coupling. The plasma frequency is Drude's, unscreened. All electrons are taken to have one mean free path λ, which isn't calculated. Correlations that make electrons heavier are left out."], "values": {"plasma_frequency_eV": 1.8, "rms_fermi_velocity_1e5_m_per_s": 3.02, "resistivity_times_mean_free_path_1e-16_ohm_m2": 48.1, "lowest_plasma_frequency_eV": 1.78, "highest_plasma_frequency_eV": 1.85, "resistivity_times_mean_free_path_along_best_axis_1e-16_ohm_m2": 44.4, "resistivity_times_mean_free_path_along_worst_axis_1e-16_ohm_m2": 50.2}, "structure": {"cell": {"a": 7.664, "c": 3.984}, "sites": [["Zr", "3f", 0.3873, 0, 0], ["Zr", "3g", 0.7633, 0, 0.5], ["Si", "1a", 0, 0, 0], ["Bi", "2d", "1/3", "2/3", 0.5]], "relaxed_in": "r²SCAN", "starting_structure": "a guess, made by putting other elements into another crystal's structure, and relaxing or resizing it with learned potentials"}, "ground_state": {"method": "r²SCAN", "program": "dft", "energy_above_hull_meV_per_atom": 0, "magnetic_order": "none"}, "notes_on_the_results": {"notes": ["The plasma frequency is 1.78 eV in the ab plane and 1.85 along c, with a root mean square of 1.80. On their own k-mesh, these sums have 0.31 states per eV and atom at the Fermi level.", "The resistivity times λ is 50.2 × 10⁻¹⁶ Ω m² in the ab plane and 44.4 along c, with a harmonic mean of 48.1."]}, "run_times": {"this_property": ["r²SCAN single point with band energies (9 atoms, 250 k-points, bands at 49 k-points): 22 s on 4 vCPUs (AMD EPYC).", "r²SCAN single point with band energies, 2 runs (9 atoms, 250 k-points): 12 s (bands at 108 k-points) and 20 s (bands at 320 k-points) on 16 vCPUs (AMD EPYC).", "BoltzTraP2, band interpolation and Boltzmann transport, 2 runs (9 atoms, 6 bands): 5 s (108 irreducible k-points) and 11 s (49 irreducible k-points) on 4 vCPUs (Intel Xeon).", "Together these used 11 vCPU-minutes."]}}